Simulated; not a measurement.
{"property": "nucleation of a metal on a surface: a small cluster, flat against heaped", "metal": "Rh", "atoms": 4, "substrate": "Rh(111)", "series": ["Rh clusters on Rh(111), by the number of atoms", "Clusters of 4 atoms on Rh(111), by the metal", "Clusters of 4 Rh atoms, by the substrate"], "slab": "The slab was cut from the bulk crystal, and its lowest 32 atoms are held. Its cell has 64 atoms.", "method": "Plane-wave PAW DFT, with a dipole correction, a 3×3 k-mesh and 0.15 eV of Gaussian smearing, from which the energies are extrapolated to none. PBEsol (cutoff 420 eV) chose the structures. r²SCAN+rVV10 (450 eV) and RPBE (420 eV) relaxed those again wherever they give a value, with no wider search. Each of these has its own lattice constant. In the DFT code each final energy had a search for lower electronic states with collinear spins, which doesn't try every magnetic order. There is no spin–orbit, zero-point or thermal term, and no vibrations were calculated. The free atom is in each method's lowest state, which needn't be the real atom's.", "search": "The learned potentials PET-MAD-S v1.6.0 and PET-OMat-S v1.0.0 (with D3) relaxed 240 random, grown and altered starts, and any that split or came within 4.3 Å of its periodic image was dropped. PBEsol at 420 eV on a 2×2 k-mesh shifted off Γ began to relax 16 of their low structures, and went on with 6, of which 3 had the full settings. A potential also chose some of the relaxations' steps, but every structure here ends on DFT's own forces (at most 0.06 eV/Å, or 0.08 in the other relaxed methods).", "definitions": "A cluster is heaped if an atom sits on top of others, or stands over 1.2 Å above one and clearly further from the slab, so an upright one counts. Any other is called flat, and can be tilted, puckered or even three-dimensional. Either may be a saddle. One under which a bond of the slab has parted counts apart, as reacted. Reactions, alloying and defects weren't searched for. But for their difference, the energies are of the lower of flat and heaped, and a positive binding is a gain.", "known_errors": "This method missed our own marks against measurements. In r²SCAN+rVV10, dimers' binding on metals had a median error of 47% (0.09 eV; always guessing the measured median gives 34%), too strong in 6 of 14, with the right sign in 10 of 11 changes over 0.1 eV. Lone atoms' binding, nearly all on metals, had a median error of 26% (0.53 eV; always guessing the measured median gives 15%), too strong in 21 of 26, with the right sign in 48 of 62 changes over 0.1 eV. Whether the flat cluster of six is the lower gave the observed wetting in 50 of 59 pairs, and wrongly said 'wets' in 9 and 'does not wet' in 0, while guessing that metals alone are wetted gets 50. No nitride, silica or passivated face was among these. A search of twice the effort from another seed, on 25 random pairs of this sort, ended over 0.1 eV lower for 8 of 129 structures and as much higher for 1 (by at most 1.2 eV, or 11% of that one's binding against free atoms). It found 6 forms that the first hadn't, and missed 3. With a denser mesh (and a metal one layer thicker) or a wider sheet, the binding per atom of 12 clusters of four against free atoms moved by at most 0.09 eV (2%). Heaped less flat moved by at most 0.11 eV (10% of its mean size), but for one case whose new search missed the lowest heap, by 2.0 eV.", "doubts": ["Some of these results are doubtful; see the notes after them."], "energies_eV": {"heaped less flat, for the whole cluster (positive if flat is lower)": {"PBEsol": 1.06, "r²SCAN+rVV10": 1.4, "RPBE": 0.84}, "binding per atom, against lone adatoms": {"PBEsol": 0.67, "r²SCAN+rVV10": 0.67, "RPBE": 0.53}, "binding of the last atom, against a lone adatom": {"PBEsol": 1.01, "r²SCAN+rVV10": 0.93, "RPBE": 0.75}, "energy per atom over the bulk metal": {"PBEsol": 1.05, "r²SCAN+rVV10": 0.95, "RPBE": 0.81}, "binding per atom, against free atoms": {"PBEsol": 5.63, "r²SCAN+rVV10": 4.83, "RPBE": 4.18}, "binding against two clusters, of 2 and 2 atoms": {"PBEsol": 1.31, "r²SCAN+rVV10": 1.37, "RPBE": 1.03}}, "agreement_on_the_sign": {"heaped less flat, for the whole cluster (positive if flat is lower)": "all 3 methods agree", "binding per atom, against lone adatoms": "all 3 methods agree"}, "changes_of_form": ["The methods' values for the flat cluster are of unlike magnetic states, whose atoms' moments sum to 0.0 μB in PBEsol, 5.1 μB in r²SCAN+rVV10 and 3.4 μB in RPBE."], "structures_in_PBEsol": {"surface_cell_ang": [[10.69, 0.0], [5.35, 9.26]], "flat": {"shape": "planar", "raised_atoms": 0, "distances_between_neighbours_ang": [2.57, 2.57, 2.57, 2.57, 2.58], "each_atom's_nearest_in_the_slab_ang": ["Rh 2.55, Rh 2.55, Rh 2.59", "Rh 2.52, Rh 2.52, Rh 2.61", "Rh 2.55, Rh 2.55, Rh 2.59", "Rh 2.54, Rh 2.55, Rh 2.55"], "heights_over_the_clean_slab's_highest_atom_but_H_ang": [2.04, 2.04, 2.04, 2.03], "largest_move_of_a_slab_atom_but_H_ang": 0.07, "bader_charge_e": -0.02, "atoms'_Hirshfeld_moments_muB": [0.0, 0.0, 0.0, 0.0], "moment_of_the_cell_muB": 0.0, "work_function_eV": 4.65, "binding_within_the_cluster_lifted_off_and_frozen_eV": 10.93, "binding_of_that_frozen_cluster_to_the_slab_eV": 11.58, "distance_to_its_periodic_image_ang": 7.2, "atoms_from_its_middle_ang": ["Rh 0.64 -1.12 0.00", "Rh -1.92 -1.11 0.00", "Rh -0.65 1.12 0.00", "Rh 1.92 1.11 -0.01"], "nearest_slab_atoms_ang": ["Rh -2.10 0.39 -2.01", "Rh -0.71 -2.01 -2.01", "Rh 0.64 0.37 -2.07", "Rh 1.96 2.71 -1.99", "Rh 3.33 0.34 -1.99", "Rh 1.99 -1.98 -1.99", "Rh -0.72 2.72 -1.99", "Rh -3.39 -1.95 -1.98"]}, "heaped": {"shape": "three-dimensional", "raised_atoms": 1, "distances_between_neighbours_ang": [2.42, 2.42, 2.42, 2.63, 2.63, 2.63], "each_atom's_nearest_in_the_slab_ang": ["Rh 2.51, Rh 2.51, Rh 2.56", "Rh 3.95", "Rh 2.51, Rh 2.51, Rh 2.56", "Rh 2.51, Rh 2.51, Rh 2.56"], "heights_over_the_clean_slab's_highest_atom_but_H_ang": [1.98, 3.87, 1.98, 1.98], "largest_move_of_a_slab_atom_but_H_ang": 0.08, "bader_charge_e": 0.07, "atoms'_Hirshfeld_moments_muB": [0.0, 0.0, 0.0, 0.0], "moment_of_the_cell_muB": 0.0, "work_function_eV": 4.52, "binding_within_the_cluster_lifted_off_and_frozen_eV": 11.91, "binding_of_that_frozen_cluster_to_the_slab_eV": 9.55, "distance_to_its_periodic_image_ang": 8.1, "atoms_from_its_middle_ang": ["Rh 0.00 1.52 -0.47", "Rh 0.00 0.00 1.42", "Rh -1.32 -0.76 -0.47", "Rh 1.32 -0.76 -0.47"], "nearest_slab_atoms_ang": ["Rh -1.37 2.36 -2.41", "Rh -1.36 -2.36 -2.41", "Rh 1.36 -2.36 -2.41", "Rh -2.73 0.01 -2.41", "Rh 1.37 2.36 -2.41", "Rh 2.73 0.01 -2.41", "Rh 0.00 0.00 -2.54"]}}, "lone_adatom": {"binding_against_the_free_atom_eV": {"PBEsol": 4.95, "r²SCAN+rVV10": 4.17, "RPBE": 3.64}, "in_PBEsol": {"each_atom's_nearest_in_the_slab_ang": ["Rh 2.44, Rh 2.44, Rh 2.45"], "heights_over_the_clean_slab's_highest_atom_but_H_ang": [1.86], "largest_move_of_a_slab_atom_but_H_ang": 0.09, "bader_charge_e": 0.02, "atoms'_Hirshfeld_moments_muB": [0.0], "moment_of_the_cell_muB": 0.0, "work_function_eV": 4.86}}, "free_atom's_unpaired_electrons": {"PBEsol": 3.0, "r²SCAN+rVV10": 3.0, "RPBE": 3.0}, "bulk_metal_cohesive_energy_eV": {"PBEsol": 6.68, "r²SCAN+rVV10": 5.79, "RPBE": 4.99}, "clean_slab_in_PBEsol": {"work_function_eV": 5.29}, "other_runs": "Those of the lone adatom, the clean slab and the other references are in this pair's record of two atoms, and each smaller cluster's in its own.", "notes_on_the_results": {"doubts": ["The clean slab is magnetic in r²SCAN+rVV10, which may be an artefact, and the energies there include whatever of that magnetism the metal quenches."]}, "run_times": ["search for a cluster's structures on the learned potential PET-MAD-S v1.6.0 (68 atoms): 358 s on 8 vCPUs (AMD EPYC).", "search for a cluster's structures on the learned potential PET-OMat-S v1.0.0 (68 atoms): 189 s on 8 vCPUs (AMD EPYC).", "PBEsol points of a first look at a cluster (first steps chosen on PET-MAD-S v1.6.0, corrected to them), in the DFT code, 10 runs (68 atoms): 147 to 452 s each on 8 vCPUs (AMD EPYC, Intel Xeon).", "PBEsol points of a first look at a cluster (first steps chosen on PET-OMat-S v1.0.0, corrected to them), in the DFT code, 6 runs (68 atoms): 150 to 353 s each on 8 vCPUs (AMD EPYC, Intel Xeon).", "PBEsol points that relax a cluster (first steps chosen on PET-MAD-S v1.6.0, corrected to them), in the DFT code (68 atoms): 162 s on 8 vCPUs (Intel Xeon).", "PBEsol points that relax a cluster, with the search for lower states (first steps chosen on PET-MAD-S v1.6.0, corrected to them), in the DFT code, 3 runs (68 atoms): 267 to 1,324 s each on 16 vCPUs (AMD EPYC, Intel Xeon).", "r²SCAN+rVV10 points that relax a cluster, with the search for lower states (first steps chosen on PET-MAD-S v1.6.0, corrected to them), in the DFT code, 2 runs (68 atoms): 391 to 463 s each on 16 vCPUs (AMD EPYC).", "RPBE points that relax a cluster, with the search for lower states (first steps chosen on PET-MAD-S v1.6.0, corrected to them), in the DFT code, 2 runs (68 atoms): 356 to 1,400 s each on 16 vCPUs (Intel Xeon).", "PBEsol single points of a cluster lifted off its slab, with the search for lower states, in the DFT code, 2 runs (4 atoms): 51 to 60 s each on 8 vCPUs (AMD EPYC)."]}